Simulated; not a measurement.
{"material": "amorphous Al₅₉Si₄₁ oxynitride with 24% N", "family": "silicate, aluminate and oxynitride glasses", "design": {"Al": 59, "Mg": 0, "Sr": 0, "La": 0, "Y": 0, "Sc": 0, "Ta": 0, "Ti": 0, "nitrogen": 24}, "nominal_atomic_percent": {"Al": 23.39, "Si": 16.25, "O": 45.87, "N": 14.48}, "method": "One small cell of this glass, which a learned potential quenched from the melt. r²SCAN in the DFT code relaxed the atoms without spin, in a cell whose volume the potential had set, and HSE06 was run on the result. A gap lies between a cell's highest filled and lowest empty levels at Γ, so tail and defect states count. The formation energy is from the elements' crystals and O₂ and N₂ molecules, with no correction. The quench is many orders of magnitude faster than any real melt's, and the glass has no hydrogen or pores, so a deposited film may be denser or lighter. This composition may crystallise, unmix or lose nitrogen when it is really melted.", "check_against_measurements": "None of these values has been checked against measurements.", "atoms_in_the_cell": {"Al": 18, "N": 12, "O": 37, "Si": 14}, "shows_crystalline_order": false, "formation_energy_ev_per_atom": -2.511, "r2scan_gap_ev": 3.812, "hse06_gap_ev": 4.775, "relaxation": {"converged": true, "steps": 5, "energy_change_ev": -0.072, "largest_force_left_ev_per_angstrom": 0.026}, "structure_from_the_learned_potential": {"cubic_cell_side_angstrom": 9.932, "positions_angstrom": {"Al": [[3.392, 6.211, 7.196], [1.385, 3.529, 6.676], [3.681, 5.53, 0.294], [1.834, 0.679, 9.929], [0.544, 6.142, 7.401], [5.628, 6.401, 5.523], [8.729, 1.309, 9.832], [0.04, 6.179, 1.731], [8.509, 7.777, 6.509], [4.775, 0.899, 8.24], [4.119, 8.172, 9.652], [2.925, 6.751, 2.575], [3.443, 8.609, 5.114], [5.834, 0.404, 3.441], [0.171, 5.763, 4.377], [6.525, 3.683, 0.455], [5.249, 4.417, 2.99], [9.278, 2.822, 4.864]], "N": [[4.863, 4.891, 6.629], [3.306, 9.697, 8.841], [0.651, 9.746, 8.501], [2.425, 9.702, 6.149], [0.467, 2.148, 0.532], [4.266, 0.659, 2.391], [7.065, 3.935, 8.536], [6.024, 5.905, 3.848], [2.82, 2.712, 5.724], [8.345, 9.453, 9.932], [0.44, 1.721, 6.004], [6.804, 7.726, 6.014]], "O": [[1.79, 2.666, 8.268], [2.127, 4.699, 0.084], [8.732, 1.842, 8.091], [5.39, 1.525, 9.752], [4.986, 9.28, 4.706], [4.933, 2.56, 7.322], [5.705, 8.63, 0.136], [9.19, 2.643, 3.152], [1.298, 6.239, 3.044], [3.231, 7.256, 0.94], [1.917, 7.495, 7.625], [4.867, 4.318, 9.515], [1.957, 0.825, 3.827], [0.2, 7.424, 0.553], [2.008, 5.172, 7.02], [8.784, 6.09, 3.192], [7.989, 3.245, 5.989], [5.333, 3.046, 1.768], [5.754, 9.921, 7.196], [6.982, 0.545, 4.807], [7.369, 7.523, 1.784], [1.841, 9.651, 1.419], [6.871, 0.128, 2.1], [9.185, 7.296, 8.146], [8.803, 9.479, 6.55], [7.925, 2.579, 0.844], [9.683, 4.413, 7.66], [9.661, 4.563, 1.267], [9.783, 6.735, 5.803], [0.47, 4.196, 5.041], [2.973, 2.158, 0.542], [4.136, 6.636, 8.731], [2.925, 8.358, 3.429], [5.067, 3.291, 4.378], [6.807, 4.966, 1.66], [3.867, 5.271, 2.193], [3.923, 7.077, 5.742]], "Si": [[9.64, 0.728, 7.184], [9.532, 8.398, 9.359], [1.755, 3.172, 9.78], [7.022, 8.921, 0.993], [6.311, 9.363, 5.806], [8.326, 3.482, 7.539], [9.353, 3.046, 1.623], [2.137, 9.12, 7.707], [5.485, 4.048, 8.001], [4.368, 3.323, 5.817], [2.021, 1.27, 5.394], [7.183, 6.19, 2.69], [2.75, 9.895, 2.7], [4.506, 1.785, 1.163]]}}, "structure_relaxed_by_dft": {"cubic_cell_side_angstrom": 9.932, "positions_angstrom": {"Al": [[3.405, 6.191, 7.197], [1.388, 3.524, 6.667], [3.677, 5.526, 0.303], [1.857, 0.661, 9.917], [0.545, 6.145, 7.403], [5.649, 6.403, 5.519], [8.757, 1.306, 9.835], [0.02, 6.194, 1.732], [8.517, 7.795, 6.492], [4.792, 0.883, 8.245], [4.129, 8.16, 9.648], [2.921, 6.755, 2.563], [3.454, 8.611, 5.113], [5.821, 0.421, 3.457], [0.158, 5.757, 4.372], [6.525, 3.691, 0.45], [5.248, 4.4, 3.004], [9.266, 2.82, 4.862]], "N": [[4.856, 4.881, 6.628], [3.304, 9.689, 8.843], [0.651, 9.748, 8.504], [2.432, 9.705, 6.153], [0.467, 2.154, 0.537], [4.254, 0.662, 2.388], [7.062, 3.945, 8.535], [6.018, 5.888, 3.849], [2.824, 2.721, 5.711], [8.337, 9.454, 0.007], [0.445, 1.736, 6.009], [6.818, 7.741, 5.985]], "O": [[1.801, 2.667, 8.263], [2.123, 4.694, 0.1], [8.755, 1.851, 8.097], [5.396, 1.514, 9.758], [4.988, 9.294, 4.71], [4.93, 2.547, 7.317], [5.707, 8.615, 0.151], [9.162, 2.664, 3.15], [1.29, 6.243, 3.032], [3.231, 7.247, 0.933], [1.922, 7.493, 7.648], [4.841, 4.29, 9.511], [1.96, 0.842, 3.826], [0.205, 7.427, 0.537], [2.003, 5.173, 7.018], [8.775, 6.071, 3.19], [7.991, 3.26, 5.994], [5.341, 3.033, 1.767], [5.748, 9.898, 7.199], [6.977, 0.581, 4.82], [7.385, 7.511, 1.775], [1.809, 9.67, 1.431], [6.873, 0.111, 2.136], [9.187, 7.314, 8.135], [8.814, 9.498, 6.543], [7.929, 2.568, 0.839], [9.686, 4.423, 7.67], [9.626, 4.585, 1.241], [9.79, 6.735, 5.8], [0.463, 4.19, 5.038], [2.975, 2.143, 0.528], [4.143, 6.614, 8.735], [2.926, 8.366, 3.427], [5.106, 3.253, 4.392], [6.79, 4.97, 1.653], [3.863, 5.264, 2.202], [3.926, 7.076, 5.745]], "Si": [[9.649, 0.735, 7.185], [9.523, 8.411, 9.353], [1.754, 3.168, 9.782], [7.019, 8.919, 1.016], [6.318, 9.377, 5.797], [8.333, 3.503, 7.541], [9.344, 3.065, 1.621], [2.134, 9.114, 7.705], [5.473, 4.031, 8.005], [4.378, 3.318, 5.815], [2.02, 1.275, 5.394], [7.173, 6.187, 2.691], [2.736, 9.906, 2.696], [4.503, 1.783, 1.16]]}}, "run_times": ["a learned potential's quench at 7 K/ps in LAMMPS, 4 melts to a run, 4 runs (401 atoms): 4,777 to 6,137 s each on 4 vCPUs (AMD EPYC).", "a learned potential's quench of 6 small cells in LAMMPS (83 atoms): 345 s on 4 vCPUs (AMD EPYC).", "r²SCAN relaxation, 6 runs (78 to 83 atoms): 15 to 49 s each on 16 vCPUs (AMD EPYC).", "r²SCAN single point, 6 runs (78 to 83 atoms): 5 to 12 s each on 16 vCPUs (AMD EPYC, Intel Xeon).", "HSE06 single point, 6 runs (78 to 83 atoms): 12 to 23 s each on 16 vCPUs (AMD EPYC)."]}